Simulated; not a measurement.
{"series": "Local modes of H_i–O_i(-3) across hosts", "what_changes": "the host", "about": "These values are gathered from the members' own records, and the series may have further members that aren't given here. A pair of members is compared in the methods that have both. The methods disagree on it if two put it in opposite orders, each by more than any stated margin, and it's otherwise too close to tell if one is within that margin. Signs are counted likewise. A percentage is null where the mean size is within the margin. Agreement between methods doesn't show that they're right.", "quantities": [{"quantity": "the harmonic wavenumber of the highest local vibrational mode of the defect's light atoms and their neighbours, in cm⁻¹", "methods_and_checks": ["Plane-wave PAW DFT in VASP, by finite displacements, in cells of 64 to 224 sites. Each method relaxes the defect itself, on one fixed lattice. A mode counts as local only outside the host's phonon bands, so a defect with none may still vibrate faster than one whose mode lies in a gap between them. Another method's value is for the mode that is highest in r²SCAN, though it may not be that method's own highest. It's r²SCAN's value times their ratio, which may be from a smaller cell or fewer k-points. A small v is a vacancy. For modes of H, r²SCAN passed a check against 43 measured lines, mostly stretches, in Si, Ge, III–V and II–VI compounds and oxides. Taking the anharmonic fundamental where one is given, it was 3.3% off on average and 12% at worst, and its changes between defects in one host were 15% off, with the right sign in all 61 that were over 3%. Ten of those stretches have only a harmonic value, which was 5% too high on average. With the same anharmonic shifts, HSE06 was about 4% off (mostly too high), PBEsol 6% (mostly too low) and RPBE 3%."], "members": [{"member": "Hf₀.₅Zr₀.₅O₂ in hafnia's polar orthorhombic form, with Hf and Zr in alternate (001) planes", "note": "In r²SCAN it lies 110% above the host's phonon bands. The light atom with the largest share is H (98%), which is nearest to Zr at 1.93 Å and Hf at 2.07 Å.", "r²SCAN": 1645.0, "HSE06": 1641.0, "PBEsol": 1604.0, "RPBE": 1636.0}, {"member": "polar orthorhombic HfO₂", "note": "In r²SCAN it lies 116% above the host's phonon bands. The light atom with the largest share is H (98%), which is nearest to Hf at 1.91 Å and Hf at 2.03 Å.", "r²SCAN": 1696.0, "HSE06": 1682.0, "PBEsol": 1645.0, "RPBE": 1681.0}], "agreement": {"margin": 10.0, "all methods": {"on_each_member's_sign": {"agree": 2, "disagree": 0}, "on_each_pair's_order": {"agree": 1, "disagree": 0}}, "HSE06 against r²SCAN": {"on_each_member's_sign": {"agree": 2, "disagree": 0}, "on_each_pair's_order": {"agree": 1, "disagree": 0}, "mean_difference": -9.0, "mean_absolute_difference_as_percent_of_the_mean_size": 0.5, "mean_absolute_difference_in_changes_between_members_as_percent_of_their_mean_size": 19.6}, "PBEsol against r²SCAN": {"on_each_member's_sign": {"agree": 2, "disagree": 0}, "on_each_pair's_order": {"agree": 1, "disagree": 0}, "mean_difference": -46.0, "mean_absolute_difference_as_percent_of_the_mean_size": 2.8, "mean_absolute_difference_in_changes_between_members_as_percent_of_their_mean_size": 19.6}, "RPBE against r²SCAN": {"on_each_member's_sign": {"agree": 2, "disagree": 0}, "on_each_pair's_order": {"agree": 1, "disagree": 0}, "mean_difference": -12.0, "mean_absolute_difference_as_percent_of_the_mean_size": 0.7, "mean_absolute_difference_in_changes_between_members_as_percent_of_their_mean_size": 11.8}}}]}